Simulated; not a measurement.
{"material": "Cmcm InI(010) on P4/nmm BaHfN₂(001)", "family": "junctions of semiconductors and insulators", "design": {"substrate": "BaHfN2", "film": "InI", "fit": 1}, "method": "One abrupt interface between two stoichiometric slabs in vacuum, at 0 K, with the film strained to the substrate. Indices are on the axes of each space group's standard setting. Each crystal was relaxed beforehand in r²SCAN+rVV10 in VASP. The learned potential PET-MAD ranked its faces and endings, and with D3 chose the arrangement, and but for magnetic metals and some other magnets set the film's thinning and inner displacements and each slab's far face, which DFT holds as they are. r²SCAN+rVV10 in our DFT code (PAW, 480 eV, dipole correction) relaxed up to 6 Å on each side of the interface, and the same atoms of each slab alone, for up to three pairs of endings. The values are those of the pair with the highest work of separation less the cost of its two cuts, which is the potential's less what the bare slabs gain in DFT. Band edges are those of the unstrained bulk crystals in HSE06, plus any spin–orbit shift from r²SCAN in VASP, lined up by the atoms' potentials in each slab's middle, and followed to the interface along any field there.", "check_against_measurements": {"summary": "The valence offsets were compared with published measurements on 103 pairs, whatever face was measured, and the conduction offsets on 40, many of them derived from measured gaps. They were 0.91 and 0.93 eV off (root mean square). Half of the valence offsets were within 0.38 eV, but 19 missed by over 1 eV, and the worst by 3.9 eV. Sorted afterwards, those with a face that is said to be made neutral by a partly filled plane, or with a warning of a field, did no better than predicting no change, and those with a gap of over 6 eV were about 1.2 eV off. The work and the dipole are unchecked. About a fifth of the library was added after this comparison: most of its magnets, ordered alloys and semimetals, every crystal of over 24 atoms, and those with Pr, Nd or a noble gas.", "properties": {"valence offset": {"bar": "missed, with a mean error in a change of 0.92 eV, against a bar of 0.35 and 1.76 for predicting no change", "least_change_taken_as_resolved": "0.95 eV"}, "conduction offset": {"bar": "missed, with a mean error in a change of 0.70 eV, against a bar of 0.35 and 1.42 for predicting no change", "least_change_taken_as_resolved": "0.95 eV"}}}, "known_limit": "Our DFT code often warns that a k-mesh, which is shifted off Γ, lacks the crystal's symmetry. For 107 bulk crystals with that warning, the HSE06 gaps were within 0.1 eV of VASP's. Its effect on the slabs is untested.", "warnings": ["Nothing tests how far the two crystals would react in time, or whether this interface could be grown. Other faces, endings or oxygen contents can give very different values."], "caution": "Some of these results are doubtful; see the notes after them.", "substrate": {"formula": "BaHfN2", "space_group": "P4/nmm", "lattice_lengths_A": [4.123, 4.123, 8.356], "face": "(001)", "cells_in_the_ending": 1, "outer_planes_before_relaxing": "BaN, Hf at 2.2 Å, N₂ at 2.9 Å", "on_the_relaxed_bare_face": "each element's outermost atom lies at a depth of 0.0 Å for Ba, 0.3 Å for N and 2.2 Å for Hf", "hse06_gap_eV": 2.14, "r2scan_rvv10_gap_without_spin_orbit_coupling_eV": 1.6, "spin_orbit_coupling_included": true, "bare_ionisation_energy_eV": 2.51, "bare_electron_affinity_eV": 0.37}, "film": {"formula": "InI", "space_group": "Cmcm", "lattice_lengths_A": [4.852, 12.628, 4.711], "face": "(010)", "cells_in_the_ending": 1, "outer_planes_before_relaxing": "In, I at 0.6 Å", "on_the_relaxed_bare_face": "each element's outermost atom lies at a depth of 0.0 Å for In and 0.7 Å for I", "note": "The lattice lengths are the unstrained crystal's, and the bare levels the strained film's.", "hse06_gap_eV": 1.42, "r2scan_rvv10_gap_without_spin_orbit_coupling_eV": 1.26, "spin_orbit_coupling_included": true, "bare_ionisation_energy_eV": 4.56, "bare_electron_affinity_eV": 3.14}, "fit": "4 cells of InI(010) on 5 of BaHfN₂(001), with [100] along [120], in 85.0 Å² and 184 atoms; the film is strained by −2.2% and −5.0% in the plane and +2.9% along its normal", "values": {"valence_offset_eV": -0.46, "conduction_offset_eV": -1.19, "work_of_separation_J_per_m2": 0.65, "shortest_distance_across_A": 2.22, "interface_dipole_eV": 1.58, "alignment": "staggered (type II), with the lower conduction edge in InI and the higher valence edge in BaHfN₂"}, "standard_errors": {}, "definitions": {"valence_offset_eV": "The film's valence edge less the substrate's.", "conduction_offset_eV": "The film's conduction edge less the substrate's.", "work_of_separation_J_per_m2": "The energy to part the interface into two relaxed slabs, with the film still strained.", "shortest_distance_across_A": "The shortest distance between an atom of the substrate and one of the film.", "interface_dipole_eV": "How far joining raises the film's levels against the substrate's, from where a common vacuum level puts them."}, "search": ["the learned potential PET-MAD, with D3's dispersion, relaxed 32 placings, and has a work of separation of 0.58 J/m² for this one", "BaHfN₂ ends, before relaxing and in one cell of its face, in BaN, Hf at 2.2 Å, N₂ at 2.9 Å", "InI ends, before relaxing and in one cell of its face, in In, I at 0.6 Å"], "other_endings": [], "bonding": "shortest distance across 2.22 Å (In–N, the film's atom first); contacts within 1.17 times their covalent radii and 0.7 Å of both atoms' shortest: In–N 2.4 per nm² at 2.22 Å, In–Ba 4.7 per nm² at 3.50–3.99 Å, I–Ba 7.1 per nm² at 3.74–3.82 Å", "structure": {"cell_A": [[4.123, 8.246, 0.0], [-8.246, 4.123, 0.0], [0.0, 0.0, 64.0]], "symbols": "Ba N Hf N N Hf N Ba Ba N Hf N N Hf N Ba Ba N Hf N N Hf N Ba Ba N Hf N N Hf N Ba Ba N Hf N N Hf N Ba Ba N Hf N N Hf N Ba Ba N Hf N N Hf N Ba Ba N Hf N N Hf N Ba Ba N Hf N N Hf N Ba Ba N Hf N N Hf N Ba Ba N Hf N N Hf N Ba Ba N Hf N N Hf N Ba Ba N Hf N N Hf N Ba Ba N Hf N N Hf N Ba Ba N Hf N N Hf N Ba In I I In In I I In In I I In In I I In In I I In In I I In In I I In In I I In In I I In In I I In In I I In In I I In In I I In In I I In In I I In In I I In", "substrate_atoms": 120, "positions_from_the_learned_potential_A": [[-4.12, 6.18, 7.4], [-2.07, 4.12, 7.74], [-2.06, 4.12, 9.71], [-4.12, 4.12, 10.43], [-2.06, 6.18, 10.43], [-4.12, 6.18, 11.14], [-4.12, 6.18, 13.12], [-2.06, 4.12, 13.34], [-4.12, 6.18, 15.87], [-2.06, 4.12, 16.09], [-2.06, 4.12, 18.07], [-4.12, 4.12, 18.78], [-2.06, 6.18, 18.78], [-4.12, 6.18, 19.5], [-4.12, 6.18, 21.47], [-2.06, 4.12, 21.69], [-4.12, 6.18, 24.22], [-2.06, 4.12, 24.44], [-2.04, 4.13, 26.42], [-4.11, 4.13, 27.06], [-2.03, 6.18, 27.13], [-4.11, 6.17, 27.81], [-4.15, 6.13, 29.76], [-2.34, 4.19, 30.32], [-4.12, 10.3, 7.4], [-2.07, 8.24, 7.74], [-2.06, 8.24, 9.71], [-4.12, 8.24, 10.43], [-2.06, 10.3, 10.43], [-4.12, 10.31, 11.14], [-4.12, 10.31, 13.12], [-2.06, 8.25, 13.34], [-4.12, 10.31, 15.87], [-2.06, 8.25, 16.09], [-2.06, 8.25, 18.07], [-4.12, 8.25, 18.78], [-2.06, 10.31, 18.78], [-4.12, 10.31, 19.5], [-4.12, 10.31, 21.47], [-2.06, 8.25, 21.69], [-4.12, 10.31, 24.22], [-2.06, 8.25, 24.44], [-2.05, 8.25, 26.43], [-4.12, 8.24, 27.1], [-2.06, 10.31, 27.1], [-4.13, 10.31, 27.84], [-4.05, 10.32, 29.77], [-1.95, 8.44, 30.23], [0.0, 2.06, 7.4], [-6.19, 4.12, 7.74], [-6.18, 4.12, 9.71], [-4.12, 12.37, 10.43], [-6.18, 6.18, 10.43], [0.0, 2.06, 11.14], [-0.0, 2.06, 13.12], [-6.18, 4.12, 13.34], [-0.0, 2.06, 15.87], [-6.18, 4.12, 16.09], [-6.18, 4.12, 18.07], [0.0, 0.0, 18.78], [-6.18, 6.18, 18.78], [-0.0, 2.06, 19.5], [-0.0, 2.06, 21.47], [-6.18, 4.12, 21.69], [-0.0, 2.06, 24.22], [-6.18, 4.12, 24.44], [-6.19, 4.13, 26.42], [-0.0, 0.0, 27.1], [-6.18, 6.19, 27.1], [0.01, 2.07, 27.85], [0.06, 1.97, 29.8], [-6.33, 4.06, 30.27], [0.0, 6.18, 7.4], [2.05, 4.12, 7.74], [-6.18, 8.24, 9.71], [0.0, 4.12, 10.43], [2.06, 6.18, 10.43], [0.0, 6.18, 11.14], [0.0, 6.18, 13.12], [2.06, 4.12, 13.34], [0.0, 6.18, 15.87], [2.06, 4.12, 16.09], [2.06, 4.12, 18.07], [-0.0, 4.12, 18.78], [2.06, 6.18, 18.78], [0.0, 6.18, 19.5], [0.0, 6.18, 21.47], [2.06, 4.12, 21.69], [0.0, 6.18, 24.22], [2.06, 4.12, 24.44], [2.06, 4.13, 26.43], [0.01, 4.15, 27.17], [2.04, 6.19, 27.16], [-0.01, 6.19, 27.95], [-0.14, 6.27, 29.94], [-5.98, 7.95, 30.26], [0.0, 10.3, 7.4], [2.05, 8.24, 7.74], [2.06, 8.24, 9.71], [0.0, 8.24, 10.43], [-2.06, 2.06, 10.43], [0.0, 10.31, 11.14], [-4.12, 2.06, 13.12], [2.06, 8.25, 13.34], [-4.12, 2.06, 15.87], [2.06, 8.25, 16.09], [2.06, 8.25, 18.07], [-0.0, 8.25, 18.78], [-2.06, 2.06, 18.78], [-4.12, 2.06, 19.5], [-4.12, 2.06, 21.47], [2.06, 8.25, 21.69], [-4.12, 2.06, 24.22], [2.06, 8.25, 24.44], [2.06, 8.24, 26.43], [-0.0, 8.23, 27.15], [-2.05, 2.06, 27.1], [-4.11, 2.08, 27.81], [-4.1, 2.13, 29.75], [2.22, 8.43, 30.3], [-7.37, 5.15, 56.6], [-2.21, 10.32, 55.85], [-5.31, 9.29, 53.32], [-2.22, 10.32, 52.58], [-4.27, 11.35, 50.1], [-5.31, 4.13, 49.39], [-4.27, 11.35, 46.81], [-3.24, 8.26, 46.11], [-7.37, 5.16, 43.6], [-2.21, 10.32, 42.89], [-5.31, 9.29, 40.31], [-2.21, 10.32, 39.61], [-4.37, 11.41, 37.15], [-5.21, 4.02, 36.49], [-4.28, 11.62, 33.61], [-3.59, 8.47, 33.35], [-5.31, 9.28, 56.6], [-4.28, 6.19, 55.85], [-7.37, 5.17, 53.32], [-4.28, 6.2, 52.58], [-6.34, 7.22, 50.1], [-3.24, 8.26, 49.39], [-6.34, 7.23, 46.81], [-5.31, 4.14, 46.11], [-5.31, 9.29, 43.6], [-4.27, 6.2, 42.89], [-7.37, 5.16, 40.31], [-4.27, 6.2, 39.61], [-6.39, 7.26, 37.21], [-3.33, 8.35, 36.39], [-6.36, 6.94, 33.78], [-5.05, 3.93, 33.47], [-3.25, 3.09, 56.6], [1.91, 8.25, 55.85], [-1.19, 7.23, 53.32], [1.9, 8.26, 52.58], [-0.15, 9.29, 50.1], [-1.18, 2.07, 49.39], [-0.15, 9.29, 46.81], [0.88, 6.2, 46.11], [-3.24, 3.1, 43.6], [1.91, 8.26, 42.89], [-1.18, 7.23, 40.31], [1.91, 8.26, 39.61], [-0.13, 9.12, 37.19], [-1.31, 2.17, 36.35], [-0.18, 8.93, 33.49], [0.47, 6.04, 32.05], [-1.19, 7.21, 56.6], [-0.15, 4.13, 55.85], [-3.25, 3.11, 53.32], [-0.16, 4.13, 52.58], [-2.21, 5.16, 50.1], [0.88, 6.2, 49.39], [-2.21, 5.16, 46.81], [-1.18, 2.07, 46.11], [-1.18, 7.22, 43.6], [-0.15, 4.13, 42.89], [-3.24, 3.1, 40.31], [-0.15, 4.14, 39.61], [-2.12, 5.24, 37.23], [0.96, 6.11, 36.28], [-2.21, 5.45, 33.76], [-1.16, 2.24, 33.24]], "relaxed_positions_A": [[-4.12, 6.18, 7.4], [-2.07, 4.12, 7.74], [-2.06, 4.12, 9.71], [-4.12, 4.12, 10.43], [-2.06, 6.18, 10.43], [-4.12, 6.18, 11.14], [-4.12, 6.18, 13.12], [-2.06, 4.12, 13.34], [-4.12, 6.18, 15.87], [-2.06, 4.12, 16.09], [-2.06, 4.12, 18.07], [-4.12, 4.12, 18.78], [-2.06, 6.18, 18.78], [-4.12, 6.18, 19.5], [-4.12, 6.18, 21.47], [-2.06, 4.12, 21.69], [-4.12, 6.18, 24.22], [-2.06, 4.12, 24.44], [-2.05, 4.12, 26.42], [-4.12, 4.13, 27.07], [-2.04, 6.18, 27.12], [-4.13, 6.19, 27.77], [-4.14, 6.19, 29.72], [-2.54, 4.24, 30.21], [-4.12, 10.3, 7.4], [-2.07, 8.24, 7.74], [-2.06, 8.24, 9.71], [-4.12, 8.24, 10.43], [-2.06, 10.3, 10.43], [-4.12, 10.31, 11.14], [-4.12, 10.31, 13.12], [-2.06, 8.25, 13.34], [-4.12, 10.31, 15.87], [-2.06, 8.25, 16.09], [-2.06, 8.25, 18.07], [-4.12, 8.25, 18.78], [-2.06, 10.31, 18.78], [-4.12, 10.31, 19.5], [-4.12, 10.31, 21.47], [-2.06, 8.25, 21.69], [-4.12, 10.31, 24.22], [-2.06, 8.25, 24.44], [-2.06, 8.24, 26.41], [-4.14, 8.24, 27.07], [-2.07, 10.31, 27.07], [-4.13, 10.31, 27.8], [-4.1, 10.27, 29.74], [-1.93, 8.4, 30.21], [0.0, 2.06, 7.4], [-6.19, 4.12, 7.74], [-6.18, 4.12, 9.71], [-4.12, 12.37, 10.43], [-6.18, 6.18, 10.43], [0.0, 2.06, 11.14], [0.0, 2.06, 13.12], [-6.18, 4.12, 13.34], [0.0, 2.06, 15.87], [-6.18, 4.12, 16.09], [-6.18, 4.12, 18.07], [0.0, 0.0, 18.78], [-6.18, 6.18, 18.78], [0.0, 2.06, 19.5], [0.0, 2.06, 21.47], [-6.18, 4.12, 21.69], [0.0, 2.06, 24.22], [-6.18, 4.12, 24.44], [-6.2, 4.13, 26.41], [-0.01, 0.02, 27.15], [-6.22, 6.2, 27.11], [0.01, 2.07, 27.91], [0.1, 1.95, 29.91], [-6.35, 3.98, 30.21], [0.0, 6.18, 7.4], [2.05, 4.12, 7.74], [-6.18, 8.24, 9.71], [0.0, 4.12, 10.43], [2.06, 6.18, 10.43], [0.0, 6.18, 11.14], [0.0, 6.18, 13.12], [2.06, 4.12, 13.34], [0.0, 6.18, 15.87], [2.06, 4.12, 16.09], [2.06, 4.12, 18.07], [0.0, 4.12, 18.78], [2.06, 6.18, 18.78], [0.0, 6.18, 19.5], [0.0, 6.18, 21.47], [2.06, 4.12, 21.69], [0.0, 6.18, 24.22], [2.06, 4.12, 24.44], [2.04, 4.13, 26.42], [-0.01, 4.13, 27.18], [2.03, 6.19, 27.14], [-0.02, 6.18, 27.91], [-0.11, 6.31, 29.91], [-5.75, 8.12, 30.22], [0.0, 10.3, 7.4], [2.05, 8.24, 7.74], [2.06, 8.24, 9.71], [0.0, 8.24, 10.43], [-2.06, 2.06, 10.43], [0.0, 10.31, 11.14], [-4.12, 2.06, 13.12], [2.06, 8.25, 13.34], [-4.12, 2.06, 15.87], [2.06, 8.25, 16.09], [2.06, 8.25, 18.07], [0.0, 8.25, 18.78], [-2.06, 2.06, 18.78], [-4.12, 2.06, 19.5], [-4.12, 2.06, 21.47], [2.06, 8.25, 21.69], [-4.12, 2.06, 24.22], [2.06, 8.25, 24.44], [2.06, 8.25, 26.43], [-0.0, 8.22, 27.14], [-2.04, 2.06, 27.14], [-4.13, 2.07, 27.8], [-4.17, 2.1, 29.74], [2.04, 8.25, 30.22], [-7.32, 5.12, 56.45], [-2.17, 10.28, 55.7], [-5.26, 9.26, 53.16], [-2.17, 10.29, 52.42], [-4.23, 11.31, 49.94], [-5.26, 4.1, 49.24], [-4.23, 11.32, 46.66], [-3.2, 8.22, 45.95], [-7.32, 5.13, 43.44], [-2.17, 10.29, 42.74], [-5.26, 9.25, 40.15], [-2.17, 10.29, 39.45], [-4.35, 11.51, 36.89], [-5.17, 3.92, 36.38], [-4.29, 11.77, 33.39], [-3.47, 8.6, 33.35], [-5.26, 9.24, 56.45], [-4.23, 6.16, 55.7], [-7.32, 5.13, 53.16], [-4.23, 6.16, 52.42], [-6.29, 7.19, 49.94], [-3.2, 8.22, 49.24], [-6.29, 7.19, 46.66], [-5.26, 4.1, 45.95], [-5.26, 9.25, 43.44], [-4.23, 6.16, 42.74], [-7.32, 5.13, 40.15], [-4.23, 6.16, 39.45], [-6.41, 7.17, 37.02], [-3.27, 8.4, 36.36], [-6.06, 6.81, 33.72], [-4.9, 3.71, 33.38], [-3.2, 3.06, 56.45], [1.95, 8.22, 55.7], [-1.14, 7.2, 53.16], [1.95, 8.22, 52.42], [-0.11, 9.25, 49.94], [-1.14, 2.04, 49.24], [-0.11, 9.25, 46.66], [0.93, 6.16, 45.95], [-3.2, 3.07, 43.44], [1.96, 8.22, 42.74], [-1.14, 7.19, 40.15], [1.96, 8.22, 39.45], [0.02, 9.06, 36.91], [-1.23, 2.2, 36.16], [0.02, 8.78, 33.37], [0.29, 5.74, 32.02], [-1.14, 7.18, 56.45], [-0.11, 4.1, 55.7], [-3.2, 3.07, 53.16], [-0.11, 4.1, 52.42], [-2.17, 5.13, 49.94], [0.92, 6.16, 49.24], [-2.17, 5.13, 46.66], [-1.14, 2.04, 45.95], [-1.14, 7.19, 43.44], [-0.11, 4.1, 42.74], [-3.2, 3.07, 40.15], [-0.11, 4.1, 39.45], [-2.06, 5.16, 37.02], [1.02, 6.01, 36.16], [-2.32, 5.5, 33.72], [-0.38, 2.49, 32.02]], "largest_force_eV_per_A": 0.067}, "notes_on_the_results": {"warnings": ["The joined cell has rearranged, moving an atom of In in InI by 1.3 Å, and another search could end elsewhere."]}, "run_times": ["structure search with the learned potential PET-MAD and D3 (184 atoms): 326 s on 16 vCPUs (AMD EPYC).", "r²SCAN+rVV10 potentials and edges of a bulk crystal in our DFT code, 2 runs (4 to 8 atoms): 4 to 6 s each on 16 vCPUs (AMD EPYC).", "HSE06 band edges of a bulk crystal in our DFT code, 2 runs (4 to 8 atoms): 8 s each on 16 vCPUs (AMD EPYC, Intel Xeon).", "r²SCAN+rVV10 relaxation of a slab in our DFT code, 4 runs (64 to 184 atoms): 59 to 3,693 s each on 16 vCPUs (Intel Xeon).", "r²SCAN+rVV10 single point of a slab in our DFT code, 3 runs (64 to 184 atoms): 59 to 821 s each on 16 vCPUs (Intel Xeon)."]}